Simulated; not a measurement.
{"series": "Adsorption of light diatomic gases on amorphous HfO₂ with 6.7 F per nm²", "what_changes": "the molecule", "about": "These values are gathered from the members' own records, and the series may have further members that aren't given here. A pair of members is compared in the methods that have both. The methods disagree on it if two put it in opposite orders, each by more than any stated margin, and it's otherwise too close to tell if one is within that margin. Signs are counted likewise. A percentage is null where the mean size is within the margin. Agreement between methods doesn't show that they're right.", "quantities": [{"quantity": "adsorption energy, in eV", "methods_and_checks": ["Plane-wave PAW DFT, with one adsorbate in a periodic slab's cell. A learned potential proposed the poses, r²SCAN+rVV10 relaxed the best, and the other functionals took its lowest structure, which they relaxed again on metals and left as it was elsewhere, so another form may be lower in them. Each value is for the lowest structure found in which the adsorbate stays whole, counted from the clean slab and the free adsorbate, and is negative for binding. A member that reacted in every start, or in effect in its lowest structure, is missing. Reactions weren't searched for and no barrier was calculated, so a member with no remark on a lower product may be only metastable too. Members can also differ in their cell, as each one's coverage shows, and unlike surfaces in their slab's thickness and in how fully they're ended."], "members": [{"member": "H2", "note": "0.8 per nm²; H partly bonded to the surface's Hf at 2.50 Å; counted from a metastable form of the clean slab; its class is unchecked against measurements", "r²SCAN+rVV10": -0.21, "rev-vdW-DF2": -0.14, "RPBE-D3": -0.12, "HSE06-D3": -0.19, "ωB97M-V": -0.2}, {"member": "N2", "note": "0.8 per nm²; N bonded to the surface's Hf at 2.53 Å; counted from a metastable form of the clean slab; its class is unchecked against measurements", "r²SCAN+rVV10": -0.42, "rev-vdW-DF2": -0.33, "RPBE-D3": -0.25, "HSE06-D3": -0.37, "ωB97M-V": -0.38}, {"member": "CO", "note": "0.8 per nm²; C bonded to the surface's Hf at 2.54 Å; counted from a metastable form of the clean slab; its class is unchecked against measurements", "r²SCAN+rVV10": -0.63, "rev-vdW-DF2": -0.54, "RPBE-D3": -0.47, "HSE06-D3": -0.61, "ωB97M-V": -0.55}, {"member": "NO", "note": "0.8 per nm²; N bonded to the surface's Hf at 2.52 Å; counted from a metastable form of the clean slab; its class is unchecked against measurements", "r²SCAN+rVV10": -0.56, "rev-vdW-DF2": -0.47, "RPBE-D3": -0.35, "HSE06-D3": -0.45, "ωB97M-V": -0.48}, {"member": "O2", "note": "0.8 per nm²; O bonded to the surface's Hf at 2.79 Å, reaching below the outermost atoms; counted from a metastable form of the clean slab; its class is unchecked against measurements", "r²SCAN+rVV10": -0.3, "rev-vdW-DF2": -0.21, "RPBE-D3": -0.15, "HSE06-D3": -0.22, "ωB97M-V": -0.28}], "agreement": {"margin": 0.05, "all methods": {"on_each_member's_sign": {"agree": 5, "disagree": 0}, "on_each_pair's_order": {"agree": 9, "disagree": 0, "too_close_to_tell": 1}}, "rev-vdW-DF2 against r²SCAN+rVV10": {"on_each_member's_sign": {"agree": 5, "disagree": 0}, "on_each_pair's_order": {"agree": 10, "disagree": 0}, "mean_difference": 0.086, "mean_absolute_difference_as_percent_of_the_mean_size": 20.3, "mean_absolute_difference_in_changes_between_members_as_percent_of_their_mean_size": 3.6}, "RPBE-D3 against r²SCAN+rVV10": {"on_each_member's_sign": {"agree": 5, "disagree": 0}, "on_each_pair's_order": {"agree": 9, "disagree": 0, "too_close_to_tell": 1}, "mean_difference": 0.156, "mean_absolute_difference_as_percent_of_the_mean_size": 36.8, "mean_absolute_difference_in_changes_between_members_as_percent_of_their_mean_size": 23.6}, "HSE06-D3 against r²SCAN+rVV10": {"on_each_member's_sign": {"agree": 5, "disagree": 0}, "on_each_pair's_order": {"agree": 9, "disagree": 0, "too_close_to_tell": 1}, "mean_difference": 0.056, "mean_absolute_difference_as_percent_of_the_mean_size": 13.2, "mean_absolute_difference_in_changes_between_members_as_percent_of_their_mean_size": 21.8}, "ωB97M-V against r²SCAN+rVV10": {"on_each_member's_sign": {"agree": 5, "disagree": 0}, "on_each_pair's_order": {"agree": 10, "disagree": 0}, "mean_difference": 0.046, "mean_absolute_difference_as_percent_of_the_mean_size": 10.8, "mean_absolute_difference_in_changes_between_members_as_percent_of_their_mean_size": 18.2}}}]}